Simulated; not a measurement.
{"series": "Adsorption of the compounds SiX4 on Ge(100)-(2×1), with one H on each dimer atom", "what_changes": "the ligands", "about": "These values are gathered from the members' own records, and the series may have further members that aren't given here. A pair of members is compared in the methods that have both. The methods disagree on it if two put it in opposite orders, each by more than any stated margin, and it's otherwise too close to tell if one is within that margin. Signs are counted likewise. A percentage is null where the mean size is within the margin. Agreement between methods doesn't show that they're right.", "quantities": [{"quantity": "adsorption energy, in eV", "methods_and_checks": ["Plane-wave PAW DFT, with one adsorbate in a periodic slab's cell. A learned potential proposed the poses, r²SCAN+rVV10 relaxed the best, and the other functionals took its lowest structure, which they relaxed again on metals and left as it was elsewhere, so another form may be lower in them. Each value is for the lowest structure found in which the adsorbate stays whole, counted from the clean slab and the free adsorbate, and is negative for binding. A member that reacted in every start, or in effect in its lowest structure, is missing. Reactions weren't searched for and no barrier was calculated, so a member with no remark on a lower product may be only metastable too. Members can also differ in their cell, as each one's coverage shows, and unlike surfaces in their slab's thickness and in how fully they're ended."], "members": [{"member": "SiH4", "note": "0.8 per nm²; no bond to the surface; its class is unchecked against measurements", "r²SCAN+rVV10": -0.21, "rev-vdW-DF2": -0.2, "RPBE-D3": -0.19, "HSE06-D3": -0.32, "ωB97M-V": -0.28}, {"member": "SiF4", "note": "0.8 per nm²; no bond to the surface; its class is unchecked against measurements", "r²SCAN+rVV10": -0.26, "rev-vdW-DF2": -0.19, "RPBE-D3": -0.2, "HSE06-D3": -0.29, "ωB97M-V": -0.28}, {"member": "SiCl4", "note": "0.8 per nm²; no bond to the surface; its class is unchecked against measurements", "r²SCAN+rVV10": -0.34, "rev-vdW-DF2": -0.29, "RPBE-D3": -0.32, "HSE06-D3": -0.5, "ωB97M-V": -0.44}, {"member": "SiMe4", "note": "0.8 per nm²; no bond to the surface; its class is unchecked against measurements", "r²SCAN+rVV10": -0.29, "rev-vdW-DF2": -0.27, "RPBE-D3": -0.3, "HSE06-D3": -0.41, "ωB97M-V": -0.37}, {"member": "Si(OEt)4", "note": "0.8 per nm²; no bond to the surface; its class is unchecked against measurements", "r²SCAN+rVV10": -0.57, "rev-vdW-DF2": -0.51, "RPBE-D3": -0.56, "HSE06-D3": -0.71, "ωB97M-V": -0.68}], "agreement": {"margin": 0.05, "all methods": {"on_each_member's_sign": {"agree": 5, "disagree": 0}, "on_each_pair's_order": {"agree": 7, "disagree": 0, "too_close_to_tell": 3}}, "rev-vdW-DF2 against r²SCAN+rVV10": {"on_each_member's_sign": {"agree": 5, "disagree": 0}, "on_each_pair's_order": {"agree": 7, "disagree": 0, "too_close_to_tell": 3}, "mean_difference": 0.042, "mean_absolute_difference_as_percent_of_the_mean_size": 12.6, "mean_absolute_difference_in_changes_between_members_as_percent_of_their_mean_size": 20.0}, "RPBE-D3 against r²SCAN+rVV10": {"on_each_member's_sign": {"agree": 5, "disagree": 0}, "on_each_pair's_order": {"agree": 7, "disagree": 0, "too_close_to_tell": 3}, "mean_difference": 0.02, "mean_absolute_difference_as_percent_of_the_mean_size": 7.2, "mean_absolute_difference_in_changes_between_members_as_percent_of_their_mean_size": 18.8}, "HSE06-D3 against r²SCAN+rVV10": {"on_each_member's_sign": {"agree": 5, "disagree": 0}, "on_each_pair's_order": {"agree": 7, "disagree": 0, "too_close_to_tell": 3}, "mean_difference": -0.112, "mean_absolute_difference_as_percent_of_the_mean_size": 33.5, "mean_absolute_difference_in_changes_between_members_as_percent_of_their_mean_size": 36.3}, "ωB97M-V against r²SCAN+rVV10": {"on_each_member's_sign": {"agree": 5, "disagree": 0}, "on_each_pair's_order": {"agree": 7, "disagree": 0, "too_close_to_tell": 3}, "mean_difference": -0.076, "mean_absolute_difference_as_percent_of_the_mean_size": 22.8, "mean_absolute_difference_in_changes_between_members_as_percent_of_their_mean_size": 26.3}}}]}